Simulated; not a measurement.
{"material": "P6₃/mmc WS₂(0001) on Fm-3m PbSe(111)", "family": "junctions of semiconductors and insulators", "design": {"substrate": "PbSe", "film": "WS2", "fit": 1}, "method": "One abrupt interface between two stoichiometric slabs in vacuum, at 0 K, with the film strained to the substrate. Indices are on the axes of each space group's standard setting. Each crystal was relaxed beforehand in r²SCAN+rVV10 in VASP. The learned potential PET-MAD ranked its faces and endings, and with D3 chose the arrangement, and but for magnetic metals and some other magnets set the film's thinning and inner displacements and each slab's far face, which DFT holds as they are. r²SCAN+rVV10 in our DFT code (PAW, 480 eV, dipole correction) relaxed up to 6 Å on each side of the interface, and the same atoms of each slab alone, for up to three pairs of endings. The values are those of the pair with the highest work of separation less the cost of its two cuts, which is the potential's less what the bare slabs gain in DFT. Band edges are those of the unstrained bulk crystals in HSE06, plus any spin–orbit shift, lined up by the atoms' potentials in each slab's middle, and followed to the interface along any field there. The spin–orbit shifts of PbSe are HSE06's own, on that build. They're how far the whole zone's edges move, against the mean potential, when the coupling is turned on. The spin–orbit shifts of WS₂ are from r²SCAN in VASP.", "check_against_measurements": {"summary": "The valence offsets were compared with published measurements on 103 pairs, whatever face was measured, and the conduction offsets on 40, many of them derived from measured gaps. They were 0.91 and 0.93 eV off (root mean square). Half of the valence offsets were within 0.38 eV, but 19 missed by over 1 eV, and the worst by 3.9 eV. Sorted afterwards, those with a face that is said to be made neutral by a partly filled plane, or with a warning of a field, did no better than predicting no change, and those with a gap of over 6 eV were about 1.2 eV off. The work and the dipole are unchecked. About a fifth of the library was added after this comparison: most of its magnets, ordered alloys and semimetals, every crystal of over 24 atoms, and those with Pr, Nd or a noble gas.", "properties": {"valence offset": {"bar": "missed, with a mean error in a change of 0.92 eV, against a bar of 0.35 and 1.76 for predicting no change", "least_change_taken_as_resolved": "0.95 eV"}, "conduction offset": {"bar": "missed, with a mean error in a change of 0.70 eV, against a bar of 0.35 and 1.42 for predicting no change", "least_change_taken_as_resolved": "0.95 eV"}}}, "known_limit": "Our DFT code often warns that a k-mesh, which is shifted off Γ, lacks the crystal's symmetry. For 107 bulk crystals with that warning, the HSE06 gaps were within 0.1 eV of VASP's. Its effect on the slabs is untested.", "warnings": ["Nothing tests how far the two crystals would react in time, or whether this interface could be grown. Other faces, endings or oxygen contents can give very different values."], "caution": "Some of these results are doubtful; see the notes after them.", "substrate": {"formula": "PbSe", "space_group": "Fm-3m", "lattice_lengths_A": [6.145, 6.145, 6.145], "face": "(111)", "cells_in_the_ending": 2, "outer_planes_before_relaxing": "Pb, Se₂ at 1.8 Å", "on_the_relaxed_bare_face": "each element's outermost atom lies at a depth of 0.0 Å for Pb and 1.3 Å for Se", "hse06_gap_eV": 0.15, "r2scan_rvv10_gap_without_spin_orbit_coupling_eV": 0.57, "spin_orbit_coupling_included": true, "bare_ionisation_energy_eV": 4.08, "bare_electron_affinity_eV": 3.93}, "film": {"formula": "WS2", "space_group": "P6_3/mmc", "lattice_lengths_A": [3.167, 3.167, 12.419], "face": "(0001)", "cells_in_the_ending": 1, "outer_planes_before_relaxing": "S, W at 1.6 Å", "on_the_relaxed_bare_face": "each element's outermost atom lies at a depth of 0.0 Å for S and 1.5 Å for W", "note": "The lattice lengths are the unstrained crystal's, and the bare levels the strained film's.", "hse06_gap_eV": 1.5, "r2scan_rvv10_gap_without_spin_orbit_coupling_eV": 1.11, "spin_orbit_coupling_included": true, "bare_ionisation_energy_eV": 5.65, "bare_electron_affinity_eV": 4.15}, "fit": "7 cells of WS₂(0001) on 4 of PbSe(111), with [1-540] along [10-1], in 65.4 Å² and 140 atoms; the film is strained by +3.7% and +3.7% in the plane and −1.2% along its normal", "values": {"valence_offset_eV": -1.11, "conduction_offset_eV": 0.24, "work_of_separation_J_per_m2": 0.26, "shortest_distance_across_A": 3.25, "interface_dipole_eV": 0.46, "alignment": "straddling (type I), with the lower conduction edge in PbSe and the higher valence edge in PbSe"}, "standard_errors": {}, "definitions": {"valence_offset_eV": "The film's valence edge less the substrate's.", "conduction_offset_eV": "The film's conduction edge less the substrate's.", "work_of_separation_J_per_m2": "The energy to part the interface into two relaxed slabs, with the film still strained.", "shortest_distance_across_A": "The shortest distance between an atom of the substrate and one of the film.", "interface_dipole_eV": "How far joining raises the film's levels against the substrate's, from where a common vacuum level puts them."}, "search": ["the learned potential PET-MAD, with D3's dispersion, relaxed 32 placings, and has a work of separation of 0.40 J/m² for this one", "PbSe(111) is made neutral by a partly filled outer plane, and ends, before relaxing and in 2 cells of its face, in Pb, Se₂ at 1.8 Å", "WS₂ ends, before relaxing and in one cell of its face, in S, W at 1.6 Å"], "other_endings": [], "bonding": "shortest distance across 3.25 Å (S–Pb, the film's atom first); contacts within 1.17 times their covalent radii and 0.7 Å of both atoms' shortest: none", "structure": {"cell_A": [[-8.69, 0.0, 0.0], [4.345, -7.526, 0.0], [0.0, 0.0, 61.44]], "symbols": "Pb Se Se Pb Pb Se Se Pb Pb Se Se Pb Pb Se Se Pb Pb Se Se Pb Pb Se Se Pb Pb Se Se Pb Pb Se Se Pb Pb Se Se Pb Pb Se Se Pb Pb Se Se Pb Pb Se Se Pb Pb Se Se Pb Pb Se Se Pb S W S S W S S W S S W S S W S S W S S W S S W S S W S S W S S W S S W S S W S S W S S W S S W S S W S S W S S W S S W S S W S S W S S W S S W S S W S S W S S W S S W S", "substrate_atoms": 56, "positions_from_the_learned_potential_A": [[-0.1, -5.08, 6.57], [-2.11, -6.23, 8.06], [-0.09, -2.56, 7.94], [2.16, -3.78, 9.88], [-2.23, -3.79, 9.74], [0.05, -4.98, 11.64], [-4.4, -5.05, 11.57], [-2.17, -6.27, 13.38], [-0.0, -2.51, 13.38], [2.17, -3.76, 15.15], [-2.17, -3.76, 15.15], [-0.0, -5.02, 16.93], [-4.35, -5.02, 16.93], [-2.17, -6.27, 18.7], [-0.0, -2.51, 18.7], [2.17, -3.76, 20.47], [-2.17, -3.76, 20.47], [-0.0, -5.02, 22.25], [-4.35, -5.02, 22.25], [-2.17, -6.27, 24.02], [-0.0, -2.51, 24.02], [-6.47, -3.74, 25.79], [-2.21, -3.79, 25.71], [0.04, -4.98, 27.65], [-4.36, -5.04, 27.55], [-2.09, -6.25, 29.39], [-0.06, -2.53, 29.29], [-2.13, -3.71, 30.77], [-2.28, -1.32, 6.57], [-4.28, -2.46, 8.06], [2.08, -6.32, 7.94], [-0.01, -0.01, 9.88], [-4.4, -0.03, 9.74], [-2.12, -1.22, 11.64], [-6.57, -1.28, 11.57], [-4.35, -2.51, 13.38], [2.17, -6.27, 13.38], [-0.0, -0.0, 15.15], [-4.35, -0.0, 15.15], [-2.17, -1.25, 16.93], [-6.52, -1.25, 16.93], [-4.35, -2.51, 18.7], [2.17, -6.27, 18.7], [-0.0, -0.0, 20.47], [-4.35, -0.0, 20.47], [-2.17, -1.25, 22.25], [-6.52, -1.25, 22.25], [-4.35, -2.51, 24.02], [2.17, -6.27, 24.02], [-4.31, -7.49, 25.77], [-4.4, -0.03, 25.72], [-2.13, -1.22, 27.62], [-6.54, -1.27, 27.59], [-4.33, -2.44, 29.34], [2.17, -6.27, 29.23], [0.17, -7.46, 30.78], [0.55, -7.28, 54.87], [-0.07, -5.49, 53.34], [0.55, -7.28, 51.81], [-0.07, -5.5, 48.74], [0.55, -7.29, 47.22], [-0.07, -5.5, 45.69], [0.53, -7.3, 42.61], [-0.09, -5.51, 41.08], [0.53, -7.3, 39.55], [1.77, -5.88, 36.6], [-1.95, -0.14, 35.07], [1.76, -5.88, 33.54], [-1.32, -1.91, 54.87], [-1.94, -0.11, 53.34], [-1.32, -1.9, 51.81], [-1.93, -0.13, 48.74], [-1.31, -1.91, 47.22], [-1.94, -0.12, 45.69], [-1.33, -1.93, 42.61], [-1.95, -0.14, 41.08], [-1.33, -1.93, 39.55], [-0.1, -0.5, 36.61], [0.53, -2.28, 35.07], [-0.1, -0.5, 33.53], [-5.04, -6.21, 54.87], [-5.66, -4.42, 53.34], [-5.04, -6.2, 51.81], [-5.66, -4.43, 48.74], [-5.04, -6.22, 47.22], [-5.66, -4.42, 45.69], [-5.05, -6.23, 42.61], [-5.67, -4.44, 41.08], [-5.05, -6.23, 39.55], [-3.83, -4.8, 36.6], [-3.22, -6.6, 35.08], [-3.82, -4.81, 33.54], [1.17, -4.06, 54.87], [0.55, -2.26, 53.34], [1.17, -4.05, 51.81], [0.55, -2.28, 48.74], [1.17, -4.07, 47.22], [0.55, -2.27, 45.69], [1.15, -4.08, 42.61], [0.53, -2.29, 41.08], [1.15, -4.08, 39.55], [-6.3, -2.65, 36.6], [-5.69, -4.44, 35.07], [-6.3, -2.65, 33.53], [-6.9, -0.83, 54.87], [-3.18, -6.57, 53.34], [-6.9, -0.83, 51.81], [-3.18, -6.58, 48.74], [-6.9, -0.84, 47.22], [-3.18, -6.58, 45.69], [-6.92, -0.85, 42.61], [-3.19, -6.59, 41.08], [-6.92, -0.85, 39.55], [-1.34, -6.96, 36.6], [-5.07, -1.23, 35.07], [-1.35, -6.95, 33.56], [-1.94, -5.13, 54.87], [-2.56, -3.34, 53.34], [-1.94, -5.13, 51.81], [-2.55, -3.35, 48.74], [-1.93, -5.14, 47.22], [-2.56, -3.35, 45.69], [-1.95, -5.15, 42.61], [-2.57, -3.36, 41.08], [-1.95, -5.15, 39.55], [-0.72, -3.73, 36.6], [-0.09, -5.53, 35.08], [-0.7, -3.73, 33.57], [-4.42, -2.98, 54.87], [-5.04, -1.19, 53.34], [-4.42, -2.98, 51.81], [-5.04, -1.2, 48.74], [-4.42, -2.99, 47.22], [-5.04, -1.2, 45.69], [-4.43, -3.0, 42.61], [-5.05, -1.21, 41.08], [-4.43, -3.0, 39.55], [-3.2, -1.58, 36.59], [-2.58, -3.38, 35.08], [-3.2, -1.59, 33.55]], "relaxed_positions_A": [[-0.1, -5.08, 6.57], [-2.11, -6.23, 8.06], [-0.09, -2.56, 7.94], [2.16, -3.78, 9.88], [-2.23, -3.79, 9.74], [0.05, -4.98, 11.64], [-4.4, -5.05, 11.57], [-2.17, -6.27, 13.38], [0.0, -2.51, 13.38], [2.17, -3.76, 15.15], [-2.17, -3.76, 15.15], [0.0, -5.02, 16.93], [-4.35, -5.02, 16.93], [-2.17, -6.27, 18.7], [0.0, -2.51, 18.7], [2.17, -3.76, 20.47], [-2.17, -3.76, 20.47], [0.0, -5.02, 22.25], [-4.35, -5.02, 22.25], [-2.17, -6.27, 24.02], [0.0, -2.51, 24.02], [-6.49, -3.75, 25.8], [-2.2, -3.78, 25.76], [0.07, -4.97, 27.64], [-4.34, -5.01, 27.47], [-2.14, -6.27, 29.4], [-0.03, -2.53, 29.33], [-2.14, -3.7, 30.67], [-2.28, -1.32, 6.57], [-4.28, -2.46, 8.06], [2.08, -6.32, 7.94], [-0.01, -0.01, 9.88], [-4.4, -0.03, 9.74], [-2.12, -1.22, 11.64], [-6.57, -1.28, 11.57], [-4.35, -2.51, 13.38], [2.17, -6.27, 13.38], [0.0, 0.0, 15.15], [-4.35, 0.0, 15.15], [-2.17, -1.25, 16.93], [-6.52, -1.25, 16.93], [-4.35, -2.51, 18.7], [2.17, -6.27, 18.7], [0.0, 0.0, 20.47], [-4.35, 0.0, 20.47], [-2.17, -1.25, 22.25], [-6.52, -1.25, 22.25], [-4.35, -2.51, 24.02], [2.17, -6.27, 24.02], [-4.33, -7.5, 25.79], [-4.39, -0.02, 25.77], [-2.1, -1.22, 27.62], [-6.52, -1.24, 27.49], [-4.37, -2.47, 29.34], [2.2, -6.27, 29.28], [0.14, -7.47, 30.67], [0.54, -7.29, 55.04], [-0.08, -5.5, 53.51], [0.54, -7.29, 51.98], [-0.08, -5.51, 48.91], [0.54, -7.3, 47.38], [-0.08, -5.51, 45.85], [0.52, -7.31, 42.78], [-0.1, -5.52, 41.25], [0.52, -7.31, 39.72], [1.77, -5.89, 36.61], [-1.95, -0.15, 35.08], [1.77, -5.89, 33.56], [-1.33, -1.91, 55.04], [-1.95, -0.12, 53.51], [-1.33, -1.91, 51.98], [-1.94, -0.13, 48.91], [-1.32, -1.92, 47.38], [-1.94, -0.13, 45.85], [-1.34, -1.94, 42.78], [-1.96, -0.14, 41.25], [-1.34, -1.93, 39.72], [-0.1, -0.51, 36.62], [0.53, -2.3, 35.09], [-0.09, -0.51, 33.56], [-5.05, -6.21, 55.04], [-5.67, -4.42, 53.51], [-5.05, -6.21, 51.98], [-5.67, -4.43, 48.91], [-5.05, -6.22, 47.38], [-5.67, -4.43, 45.85], [-5.06, -6.24, 42.78], [-5.68, -4.44, 41.25], [-5.06, -6.23, 39.72], [-3.82, -4.81, 36.62], [-3.21, -6.6, 35.1], [-3.82, -4.81, 33.56], [1.16, -4.06, 55.04], [0.54, -2.27, 53.51], [1.16, -4.06, 51.98], [0.54, -2.28, 48.91], [1.16, -4.07, 47.38], [0.54, -2.28, 45.85], [1.14, -4.09, 42.78], [0.53, -2.29, 41.25], [1.14, -4.08, 39.72], [-6.3, -2.66, 36.61], [-5.68, -4.45, 35.09], [-6.3, -2.66, 33.55], [-6.91, -0.84, 55.04], [-3.19, -6.57, 53.51], [-6.91, -0.84, 51.98], [-3.18, -6.58, 48.91], [-6.91, -0.85, 47.38], [-3.19, -6.58, 45.85], [-6.93, -0.86, 42.78], [-3.2, -6.59, 41.25], [-6.93, -0.86, 39.72], [-1.34, -6.97, 36.62], [-5.06, -1.23, 35.08], [-1.35, -6.96, 33.58], [-1.95, -5.14, 55.04], [-2.57, -3.35, 53.51], [-1.95, -5.14, 51.98], [-2.56, -3.36, 48.91], [-1.94, -5.15, 47.38], [-2.56, -3.36, 45.85], [-1.96, -5.16, 42.78], [-2.58, -3.37, 41.25], [-1.96, -5.16, 39.72], [-0.71, -3.74, 36.62], [-0.09, -5.53, 35.1], [-0.7, -3.74, 33.58], [-4.43, -2.99, 55.04], [-5.05, -1.2, 53.51], [-4.43, -2.99, 51.98], [-5.05, -1.21, 48.91], [-4.43, -3.0, 47.38], [-5.05, -1.21, 45.85], [-4.44, -3.01, 42.78], [-5.06, -1.22, 41.25], [-4.44, -3.01, 39.72], [-3.2, -1.59, 36.61], [-2.57, -3.39, 35.09], [-3.19, -1.6, 33.56]], "largest_force_eV_per_A": 0.014}, "notes_on_the_results": {"warnings": ["PbSe's bare levels, and so the dipole, are those of its partly filled plane, and may be far from a real surface's. So may the line-up, where the crystals hardly bond.", "Spin–orbit coupling may close or invert PbSe's gap, so its edges may be out by a few tenths of an eV.", "The joined cell has rearranged, moving an atom of S in WS₂ by 1.9 Å, and another search could end elsewhere.", "Alone, the slab of WS₂ has rearranged, moving an atom of W by 1.9 Å, much as in the joined cell. Its bare levels are that slab's, and the work is measured against it.", "The comparison with measurements had no search of the whole zone, and took every spin–orbit shift from r²SCAN, so it doesn't test how the edges of PbSe are found here."]}, "run_times": ["structure search with the learned potential PET-MAD and D3 (140 atoms): 254 s on 16 vCPUs (AMD EPYC).", "r²SCAN+rVV10 potentials and edges of a bulk crystal in our DFT code, 2 runs (2 to 6 atoms): 4 to 7 s each on 16 vCPUs (AMD EPYC).", "HSE06 band edges of a bulk crystal in our DFT code, 2 runs (2 to 6 atoms): 6 to 10 s each on 16 vCPUs (AMD EPYC).", "r²SCAN+rVV10 relaxation of a slab in our DFT code, 3 runs (56 to 140 atoms): 39 to 262 s each on 16 vCPUs (AMD EPYC).", "r²SCAN+rVV10 single point of a slab in our DFT code, 3 runs (56 to 140 atoms): 91 to 913 s each on 16 vCPUs (AMD EPYC).", "HSE06 band edges of PbSe, at listed points and over the zone, in our DFT code (2 atoms): 9 s on 16 vCPUs (Intel Xeon).", "HSE06 band edges of PbSe over the zone, without and with spin–orbit coupling, each started from r²SCAN, in our DFT code (2 atoms): 41 s on 16 vCPUs (Intel Xeon).", "HSE06 band edges of WS₂, at listed points and over the zone, in our DFT code (6 atoms): 9 s on 16 vCPUs (AMD EPYC)."]}